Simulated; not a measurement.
{"formula": "BaAg8As4", "space_group": "I4/m", "property": "plasma frequency and Fermi velocity", "method": {"name": "r²SCAN", "program": "The DFT code and BoltzTraP2 26.3.1", "known_error": "In our tests on 28 metals, its plasma frequencies missed the measured ones by 13% in the median and were mostly too high, most of all in the magnets Fe and FeSn, at 1.7 and 2.6 times the measured."}, "notes": ["BoltzTraP2 interpolated the bands from 294 irreducible k-points. The sums over the Fermi surface are at 300 K, without spin–orbit coupling. The plasma frequency is Drude's, unscreened. All electrons are taken to have one mean free path λ, which isn't calculated. Correlations that make electrons heavier are left out."], "values": {"plasma_frequency_eV": 2.61, "rms_fermi_velocity_1e5_m_per_s": 4.4, "resistivity_times_mean_free_path_1e-16_ohm_m2": 32.8, "lowest_plasma_frequency_eV": 1.59, "highest_plasma_frequency_eV": 3.91, "resistivity_times_mean_free_path_along_best_axis_1e-16_ohm_m2": 15.0, "resistivity_times_mean_free_path_along_worst_axis_1e-16_ohm_m2": 80.7}, "structure": {"cell": {"a": 11.248, "c": 4.367}, "sites": [["Ba", "2a", 0, 0, 0], ["Ag", "8h", 0.0317, 0.3675, 0], ["Ag", "8h", 0.2079, 0.6836, 0], ["As", "8h", 0.2568, 0.438, 0]], "relaxed_in": "r²SCAN", "starting_structure": "a guess, made by putting other elements into another crystal's structure, and relaxing or resizing it with learned potentials"}, "ground_state": {"method": "r²SCAN", "program": "dft", "energy_above_hull_meV_per_atom": 91, "magnetic_order": "none"}, "notes_on_the_results": {"notes": ["The plasma frequency is 1.59 eV in the ab plane and 3.91 along c, with a root mean square of 2.61. On their own k-mesh, these sums have 0.29 states per eV and atom at the Fermi level.", "The resistivity times λ is 80.7 × 10⁻¹⁶ Ω m² in the ab plane and 15.0 along c, with a harmonic mean of 32.8."]}, "run_times": {"this_property": ["r²SCAN single point with band energies, 5 runs (13 atoms, 160 k-points): from 13 s (bands at 53 k-points) to 51 s (bands at 294 k-points) on 16 vCPUs (Intel Xeon), summing to 2.5 min.", "BoltzTraP2, band interpolation and Boltzmann transport, 3 runs (13 atoms, 6 bands): from 2 s (53 irreducible k-points) to 3 s (143 irreducible k-points) on 4 vCPUs (AMD EPYC), summing to 7 s.", "Together these used 40 vCPU-minutes."]}}